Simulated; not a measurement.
{"formula": "Ba2Ca3Sb4", "space_group": "P2_1/c", "property": "orbital make-up of the electronic states", "method": {"name": "r²SCAN+rVV10, with Löwdin's projections of the states", "program": "our DFT code", "known_error": "In our tests on 61 crystals, our DFT code and VASP agreed within 0.05 eV on a centre and 1 point on a share nine times in ten, but another choice of orbitals often changes a share by 10 to 60% of itself, and typically moves a centre by 0.1 eV, or by 0.3 for an early metal's d and 0.7 for a metal's p."}, "notes": ["Our DFT code projects the states on free atoms' orbitals, made orthogonal by Löwdin's method, and our own script averages over energy, so counts and shares are approximate.", "A shell's centre is the mean energy of the middle 80% of its filled states, over all its element's atoms, and its marks are the means around their 10% and 90% points. Its count includes its share of the bonds, so a formally empty shell has one too.", "Energies are from the valence-band top, and states are counted down to −17 eV. A shell may have gaps between its marks, so its centre is a mean and needn't be a level. Weight in a distant band can pull a mark far out, and the centre too.", "The shares of the highest filled and the lowest empty state are means over any states that are degenerate with them. Those within 0.3 eV can differ, since a flatter band nearby can outweigh that state.", "The rest of the states lies in shells that aren't named, such as most elements' outer s, or in no orbital, as between the atoms. Most metals' empty p shells aren't projected on, so their neighbours' counts and shares take in part of that weight.", "The empty d shells of Ba and Ca are projected on for the shares, and not for the counts.", "The d shells of Ba and Ca are wide enough to take in part of the neighbours' states, so their weight in the filled states can be too high.", "These states are calculated without spin–orbit coupling, which would split Ba 5p and Sb 5p.", "The remaining notes are on the crystal's structure and ground state.", "Without spin–orbit coupling, a narrow gap in r²SCAN+rVV10 of a compound of Sb, Te, Hg or Tl can be too wide as well as too narrow."], "values": {"filled_shells": {"Ba 5p": {"electrons_per_atom": 6.0, "centre_eV": -13.72, "lower_mark_eV": -13.9, "upper_mark_eV": -13.5}, "Sb 5s": {"electrons_per_atom": 1.8, "centre_eV": -8.52, "lower_mark_eV": -9.8, "upper_mark_eV": -7.3}, "Sb 5p": {"electrons_per_atom": 4.7, "centre_eV": -1.7, "lower_mark_eV": -3.1, "upper_mark_eV": -0.6}}, "shares_within_0.3_eV_of_the_valence_band_top_percent": {"Sb 5p": 67, "Ca 3d": 17, "Ba 5d": 11, "Sb 5s": 1, "the rest": 4}, "shares_within_0.3_eV_of_the_conduction_band_bottom_percent": {"Sb 5p": 45, "Ba 5d": 24, "Ca 3d": 17, "Sb 5s": 5, "the rest": 10}, "shares_of_the_highest_filled_state_percent": {"Sb 5p": 67, "Ca 3d": 19, "Ba 5d": 11, "Sb 5s": 1, "the rest": 2}, "shares_of_the_lowest_empty_state_percent": {"Sb 5p": 44, "Ba 5d": 30, "Ca 3d": 16, "Sb 5s": 4, "the rest": 5}}, "structure": {"cell": {"a": 8.249, "b": 9.085, "c": 8.543, "beta": 108.26}, "sites": [["Ba", "4e", 0.3043, 0.1751, 0.4438], ["Ca", "2a", 0, 0, 0], ["Ca", "4e", 0.2321, 0.6434, 0.2156], ["Sb", "4e", 0.0118, 0.6487, 0.8397], ["Sb", "4e", 0.4176, 0.5378, 0.6259]], "relaxed_in": "r²SCAN+rVV10", "starting_structure": "a guess, made by putting other elements into another crystal's structure, and relaxing or resizing it with learned potentials"}, "ground_state": {"method": "r²SCAN+rVV10", "program": "our DFT code", "energy_above_hull_meV_per_atom": 0, "magnetic_order": "none"}, "notes_on_the_results": {"notes": ["The highest energy at which Ba 5p holds most of the states is −13.51 eV, and the next band begins 3.50 eV above that."]}, "run_times": {"this_property": ["Our DFT code, r²SCAN+rVV10 single point with density of states, 2 runs (18 atoms, 4×4×4 k-mesh, 294-point k-mesh for the density of states): 76 to 96 s each on 16 vCPUs (AMD EPYC).", "Of these, the runs added for the analysis of the shells (methods run: r²SCAN+rVV10) used 20 vCPU-minutes.", "Of these, the runs added for the analysis of the band edges (methods run: r²SCAN+rVV10) used 26 vCPU-minutes.", "A calculation may also rest on runs that weren't added for it."]}}